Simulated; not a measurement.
{"formula": "In7Se10", "space_group": "R32", "property": "band gap", "method": {"name": "HSE06, without phonons or spin–orbit coupling, but for the values that name the coupling", "program": "dft", "known_error": "In our tests on 150 semiconductors to which it gave 1 to 4 eV, HSE06 missed the measured gap by 0.3 eV on average, and was up to about 1 eV too narrow in ionic ones."}, "notes": ["Coordinates of k are in the reciprocal axes of the conventional cell."], "values": {"band_gap_eV": 1.97, "gap_type": "indirect", "valence_top_at": "zone-boundary point k = (0.5, 0, 0.5)", "conduction_bottom_at": "Γ", "least_direct_gap_eV": 2.01, "least_direct_gap_at": "Γ", "band_gap_with_spin_orbit_eV": 1.95}, "structure": {"cell": {"a": 13.913, "c": 17.938}, "sites": [["In", "6c", 0, 0, 0.0766], ["In", "18f", -0.0008, 0.5753, 0.7485], ["In", "18f", 0.0881, 0.8915, 0.2708], ["Se", "6c", 0, 0, 0.3336], ["Se", "9d", 0.3984, 0, 0], ["Se", "9e", 0.8357, 0, 0.5], ["Se", "18f", 0.031, 0.5689, 0.3966], ["Se", "18f", 0.0448, 0.1936, 0.132]], "relaxed_in": "r²SCAN+rVV10", "starting_structure": "a guess, made by putting other elements into another crystal's structure, and relaxing or resizing it with learned potentials"}, "ground_state": {"method": "r²SCAN+rVV10", "program": "dft", "energy_above_hull_meV_per_atom": 10, "band_gap_eV": 1.48, "magnetic_order": "none"}, "notes_on_the_results": {"notes": ["The gap with spin–orbit coupling is HSE06's, less the 0.02 eV that the coupling takes from the gap in r²SCAN on this structure."]}, "run_times": {"this_property": ["HSE06 single point (34 atoms, 2×2×2 k-mesh): 32 s on 32 vCPUs (AMD EPYC).", "r²SCAN single point (34 atoms, 3×3×3 k-mesh): 57 s on 4 vCPUs (AMD EPYC).", "r²SCAN single point (34 atoms, 54 k-points): 34 s on 16 vCPUs (AMD EPYC).", "r²SCAN single point with band energies, 2 runs (34 atoms, 3×3×3 k-mesh): 40 s (bands at 19 k-points) and 48 s (bands at 25 k-points) on 16 vCPUs (AMD EPYC).", "r²SCAN+SOC single point with band energies (34 atoms, 3×3×3 k-mesh, with a search for the band edges over many further k-points): 5.7 min on 16 vCPUs (AMD EPYC).", "Together these used 2.4 vCPU-hours.", "Of these, the runs added for a study of the band edges with spin–orbit coupling (methods run: r²SCAN, r²SCAN+SOC) used 2.1 vCPU-hours.", "A calculation may also rest on runs that weren't added for it."]}}